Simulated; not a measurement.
{"material": "R-3m B(11-20) on Ia-3 In₂O₃(110)", "family": "junctions of semiconductors and insulators", "design": {"substrate": "In2O3", "film": "B", "fit": 1}, "method": "One abrupt interface between two stoichiometric slabs in vacuum, at 0 K, with the film strained to the substrate. Indices are on the axes of each space group's standard setting. Each crystal was relaxed beforehand in r²SCAN+rVV10 in VASP. The learned potential PET-MAD ranked its faces and endings, and with D3 chose the arrangement, and but for magnetic metals and some other magnets set the film's thinning and inner displacements and each slab's far face, which DFT holds as they are. r²SCAN+rVV10 in our DFT code (PAW, 480 eV, dipole correction) relaxed up to 6 Å on each side of the interface, and the same atoms of each slab alone, for up to three pairs of endings. The values are those of the pair with the highest work of separation less the cost of its two cuts, which is the potential's less what the bare slabs gain in DFT. Band edges are those of the unstrained bulk crystals in HSE06, plus any spin–orbit shift from r²SCAN in VASP, lined up by the atoms' potentials in each slab's middle, and followed to the interface along any field there.", "check_against_measurements": {"summary": "The valence offsets were compared with published measurements on 103 pairs, whatever face was measured, and the conduction offsets on 40, many of them derived from measured gaps. They were 0.91 and 0.93 eV off (root mean square). Half of the valence offsets were within 0.38 eV, but 19 missed by over 1 eV, and the worst by 3.9 eV. Sorted afterwards, those with a face that is said to be made neutral by a partly filled plane, or with a warning of a field, did no better than predicting no change, and those with a gap of over 6 eV were about 1.2 eV off. The work and the dipole are unchecked. About a fifth of the library was added after this comparison: most of its magnets, ordered alloys and semimetals, every crystal of over 24 atoms, and those with Pr, Nd or a noble gas.", "properties": {"valence offset": {"bar": "missed, with a mean error in a change of 0.92 eV, against a bar of 0.35 and 1.76 for predicting no change", "least_change_taken_as_resolved": "0.95 eV"}, "conduction offset": {"bar": "missed, with a mean error in a change of 0.70 eV, against a bar of 0.35 and 1.42 for predicting no change", "least_change_taken_as_resolved": "0.95 eV"}}}, "known_limit": "Our DFT code often warns that a k-mesh, which is shifted off Γ, lacks the crystal's symmetry. For 107 bulk crystals with that warning, the HSE06 gaps were within 0.1 eV of VASP's. Its effect on the slabs is untested.", "warnings": ["Only those faces of In₂O₃ that have small cells were tried, so it may have one of lower energy.", "Nothing tests how far the two crystals would react in time, or whether this interface could be grown. Other faces, endings or oxygen contents can give very different values."], "caution": "Some of these results are doubtful; see the notes after them.", "substrate": {"formula": "In2O3", "space_group": "Ia-3", "lattice_lengths_A": [10.15, 10.15, 10.15], "face": "(110)", "cells_in_the_ending": 1, "outer_planes_before_relaxing": "InO₃, In₃O₂ at 0.4 Å, O at 0.6 Å, In₃O₃ at 2.0 Å", "on_the_relaxed_bare_face": "each element's outermost atom lies at a depth of 0.0 Å for O and 0.3 Å for In", "hse06_gap_eV": 2.6, "r2scan_rvv10_gap_without_spin_orbit_coupling_eV": 1.61, "spin_orbit_coupling_included": true, "bare_ionisation_energy_eV": 7.15, "bare_electron_affinity_eV": 4.54}, "film": {"formula": "B", "space_group": "R-3m", "lattice_lengths_A": [4.896, 4.896, 12.508], "face": "(11-20)", "cells_in_the_ending": 1, "outer_planes_before_relaxing": "B₂, B₂ at 0.6 Å, B₄ at 1.4 Å, B₄ at 2.4 Å (the cut goes through a plane of B₄, and leaves it partly filled, with B₂)", "note": "The lattice lengths are the unstrained crystal's, and the bare levels the strained film's.", "hse06_gap_eV": 2.05, "r2scan_rvv10_gap_without_spin_orbit_coupling_eV": 1.59, "spin_orbit_coupling_included": false, "bare_ionisation_energy_eV": 4.25, "bare_electron_affinity_eV": 2.2}, "fit": "2 cells of B(11-20) on 1 of In₂O₃(110), with [1-102] along [1-1-1], in 72.9 Å² and 288 atoms; the film is strained by +3.7% and −0.6% in the plane and −0.6% along its normal", "values": {"valence_offset_eV": 2.8, "conduction_offset_eV": 2.25, "work_of_separation_J_per_m2": 3.04, "shortest_distance_across_A": 1.4, "interface_dipole_eV": -0.1, "alignment": "a broken gap (type III), with the lower conduction edge in In₂O₃ and the higher valence edge in B"}, "standard_errors": {"work_of_separation_J_per_m2": 0.03, "valence_offset_eV": 0.22, "conduction_offset_eV": 0.22, "interface_dipole_eV": 0.22, "shortest_distance_across_A": 0.02}, "definitions": {"valence_offset_eV": "The film's valence edge less the substrate's.", "conduction_offset_eV": "The film's conduction edge less the substrate's.", "work_of_separation_J_per_m2": "The energy to part the interface into two relaxed slabs, with the film still strained.", "shortest_distance_across_A": "The shortest distance between an atom of the substrate and one of the film.", "interface_dipole_eV": "How far joining raises the film's levels against the substrate's, from where a common vacuum level puts them.", "standard_errors": "Rough allowances for tied endings, a field in a slab, charge in r²SCAN's bands or a semimetal's gap on the k-mesh. They aren't statistical, and leave out the method's own error."}, "search": ["the learned potential PET-MAD, with D3's dispersion, relaxed 32 placings of 2 pairs of endings, and has a work of separation of 3.56 J/m² for this one", "In₂O₃ ends, before relaxing and in one cell of its face, in InO₃, In₃O₂ at 0.4 Å, O at 0.6 Å, In₃O₃ at 2.0 Å", "B ends, before relaxing and in one cell of its face, in B₂, B₂ at 0.6 Å, B₄ at 1.4 Å, B₄ at 2.4 Å (the cut goes through a plane of B₄, and leaves it partly filled, with B₂)"], "other_endings": ["in the same DFT with In₂O₃ ending in In₃O₃, InO₃ at 0.4 Å, InO₃ at 1.8 Å, In₃O₂ at 2.1 Å, which ranks 0.07 J/m² behind: valence offset +2.97 eV, conduction offset +2.42 eV, dipole +0.11 eV and work of separation 2.97 J/m², with a bare ionisation energy of 7.11 eV for In₂O₃ and B–O nearest across (its joined cell's furthest atom, of O, moved 1.13 Å; less sure, for a field in a slab and charge in r²SCAN's own bands)", "another pair of endings ties with the first, in this ranking or in the potential's alone, so its values could have come first"], "bonding": "shortest distance across 1.40 Å (B–O, the film's atom first); contacts within 1.17 times their covalent radii and 0.7 Å of both atoms' shortest: B–O 6.9 per nm² at 1.40–1.45 Å, B–In 4.1 per nm² at 2.23–2.32 Å", "structure": {"cell_A": [[8.79, 0.0, 0.0], [-2.93, 8.288, 0.0], [0.0, 0.0, 51.2]], "symbols": "In O O O In In O O O In O O In O In In O In O O In O O O In In O O O In O O In O In In O In O O In O O O In In O O O In O O In O In In O In O O In O O O In In O O O In O O In O In In O In O O In O O O In In O O O In O O In O In In O In O O In O O O In In O O O In O O In O In In O In O O B B B B B B B B B B B B B B B B B B B B B B B B B B B B B B B B B B B B B B B B B B B B B B B B B B B B B B B B B B B B B B B B B B B B B B B B B B B B B B B B B B B B B B B B B B B B B B B B B B B B B B B B B B B B B B B B B B B B B B B B B B B B B B B B B B B B B B B B B B B B B B B B B B B B B B B B B B B B B B B B B B B B B B B B", "substrate_atoms": 120, "positions_from_the_learned_potential_A": [[4.8, 3.09, 6.77], [0.32, 7.02, 6.54], [0.9, 1.31, 6.55], [5.42, 1.06, 6.65], [7.55, 1.3, 6.85], [1.69, 5.52, 6.82], [5.0, 7.52, 6.84], [6.85, 3.38, 6.8], [3.66, 4.84, 6.72], [-1.68, 7.5, 6.99], [0.86, 4.15, 8.13], [3.6, 2.32, 8.29], [4.21, 0.16, 8.17], [6.55, 5.87, 8.42], [1.47, 2.08, 8.47], [4.42, 6.23, 8.41], [2.29, 6.6, 8.56], [-1.25, 4.02, 8.72], [-0.66, 1.9, 8.85], [2.13, 0.01, 8.82], [1.68, 5.04, 10.05], [5.02, 7.53, 10.11], [5.0, 0.76, 10.11], [3.89, 4.95, 10.13], [4.2, 2.84, 10.32], [-1.66, 6.98, 10.28], [6.28, 3.26, 10.38], [1.97, 2.92, 10.44], [-0.42, 5.16, 10.43], [7.11, 1.17, 10.54], [-0.69, 8.17, 11.74], [1.97, 6.18, 11.81], [4.2, 6.35, 11.83], [-0.43, 2.22, 12.0], [-1.47, 4.14, 12.07], [4.4, 0.0, 12.07], [6.29, 6.06, 12.13], [1.66, 1.93, 12.31], [3.89, 2.11, 12.33], [6.55, 0.11, 12.39], [-1.27, 7.11, 13.62], [6.29, 3.13, 13.7], [3.89, 5.39, 13.7], [-0.43, 5.05, 13.76], [1.66, 5.46, 13.86], [7.52, 1.31, 13.86], [1.97, 3.35, 13.96], [0.85, 7.53, 14.02], [0.85, 0.76, 14.02], [4.2, 3.25, 14.1], [3.78, 8.29, 15.33], [-2.24, 6.44, 15.4], [7.13, 4.28, 15.41], [3.62, 1.74, 15.59], [4.4, 6.22, 15.65], [1.47, 2.07, 15.65], [-0.69, 2.41, 15.72], [1.66, 8.15, 15.9], [2.24, 5.99, 15.91], [5.01, 4.15, 15.98], [7.52, 0.9, 17.21], [2.08, 3.39, 17.29], [-0.85, 4.9, 17.29], [0.96, 0.79, 17.35], [-1.66, 6.97, 17.45], [4.2, 2.83, 17.45], [0.43, 7.38, 17.55], [4.9, 7.04, 17.61], [5.43, 1.02, 17.61], [1.27, 5.32, 17.69], [5.17, 4.03, 18.92], [7.83, 2.04, 18.98], [1.27, 2.21, 19.0], [2.5, 6.37, 19.18], [4.4, 0.0, 19.24], [-1.47, 4.14, 19.24], [3.36, 1.92, 19.31], [4.59, 6.08, 19.48], [-1.97, 6.25, 19.5], [0.69, 4.26, 19.57], [4.59, 2.97, 20.8], [0.43, 7.27, 20.87], [0.96, 1.24, 20.88], [5.43, 0.9, 20.94], [7.52, 1.31, 21.04], [1.66, 5.46, 21.04], [4.9, 7.49, 21.14], [6.71, 3.39, 21.2], [3.78, 4.9, 21.2], [-1.66, 7.39, 21.28], [0.7, 4.21, 22.49], [3.55, 2.23, 22.53], [4.2, 0.14, 22.58], [6.65, 5.91, 22.91], [1.4, 2.08, 22.82], [4.44, 6.22, 22.77], [2.29, 6.6, 22.76], [-1.36, 3.95, 23.16], [8.07, 1.83, 23.12], [2.09, 0.02, 23.32], [1.6, 5.14, 24.17], [4.89, 7.45, 24.48], [5.03, 0.76, 24.51], [3.86, 4.84, 24.26], [4.1, 2.78, 24.53], [-1.59, 7.01, 24.77], [6.24, 3.11, 24.83], [1.85, 3.05, 24.66], [-0.55, 4.8, 25.17], [7.13, 1.07, 24.86], [-0.43, 7.75, 26.69], [1.83, 6.48, 25.68], [3.88, 6.17, 25.98], [0.07, 1.34, 26.21], [6.62, 4.15, 26.69], [4.45, 0.05, 26.52], [6.09, 6.24, 26.4], [0.79, 3.31, 26.43], [3.69, 2.04, 26.45], [3.62, 8.16, 27.1], [3.34, 3.01, 44.65], [0.48, 0.54, 44.66], [-1.2, 7.91, 44.14], [2.09, 3.93, 44.13], [2.42, 2.41, 43.34], [1.4, 1.14, 43.34], [-0.44, 1.34, 43.3], [4.26, 2.21, 43.3], [1.93, 3.91, 42.46], [-1.03, 7.93, 42.47], [-0.99, 2.86, 42.5], [4.82, 0.7, 42.5], [0.47, 0.61, 41.91], [3.36, 2.94, 41.91], [0.37, 3.85, 41.88], [0.53, 8.0, 41.88], [6.85, 2.43, 40.99], [5.77, 1.13, 40.99], [4.01, 1.16, 40.98], [-0.18, 2.4, 40.98], [0.47, 8.01, 40.12], [0.42, 3.84, 40.13], [3.36, 2.94, 40.01], [0.47, 0.62, 40.01], [4.87, 0.62, 39.55], [7.75, 2.94, 39.55], [-1.04, 7.96, 39.43], [1.94, 3.88, 39.43], [2.44, 2.43, 38.56], [1.39, 1.14, 38.56], [-0.41, 1.2, 38.56], [4.23, 2.37, 38.56], [1.94, 3.88, 37.7], [-1.04, 7.96, 37.69], [-1.04, 2.94, 37.58], [4.87, 0.62, 37.58], [0.47, 0.62, 37.11], [3.35, 2.94, 37.12], [0.42, 3.82, 37.0], [0.47, 8.03, 37.0], [6.84, 2.43, 36.13], [5.78, 1.14, 36.13], [3.99, 1.2, 36.13], [-0.16, 2.37, 36.13], [0.47, 8.03, 35.26], [0.42, 3.82, 35.26], [3.36, 2.94, 35.14], [0.47, 0.62, 35.14], [4.87, 0.62, 34.68], [7.75, 2.94, 34.68], [-1.04, 7.96, 34.56], [1.94, 3.88, 34.56], [2.44, 2.43, 33.7], [1.39, 1.14, 33.69], [-0.41, 1.2, 33.69], [4.23, 2.37, 33.69], [1.94, 3.88, 32.83], [-1.04, 7.96, 32.83], [-1.04, 2.94, 32.71], [4.87, 0.62, 32.71], [0.47, 0.62, 32.25], [3.35, 2.94, 32.27], [0.43, 3.84, 32.12], [0.46, 8.0, 32.11], [6.85, 2.43, 31.28], [5.77, 1.13, 31.28], [4.0, 1.14, 31.27], [-0.17, 2.4, 31.27], [0.5, 7.98, 30.34], [0.37, 3.85, 30.36], [3.35, 2.92, 30.39], [0.47, 0.63, 30.31], [4.84, 0.67, 29.78], [-1.01, 2.87, 29.78], [-1.03, 7.95, 29.65], [1.94, 3.87, 29.75], [2.46, 2.41, 28.92], [1.36, 1.13, 28.82], [8.3, 1.32, 28.98], [4.32, 2.25, 29.06], [2.13, 3.91, 28.05], [-1.22, 7.9, 27.85], [0.25, 0.67, 27.47], [3.53, 2.87, 27.57], [-2.52, 7.15, 44.65], [3.41, 4.68, 44.66], [4.66, 3.77, 44.14], [5.02, 8.08, 44.13], [5.35, 6.55, 43.34], [4.33, 5.28, 43.34], [2.49, 5.49, 43.3], [-1.6, 6.35, 43.3], [4.86, 8.05, 42.46], [4.83, 3.79, 42.47], [1.94, 7.0, 42.5], [-1.04, 4.84, 42.5], [3.4, 4.75, 41.91], [-2.5, 7.08, 41.91], [3.3, 7.99, 41.88], [6.39, 3.85, 41.88], [0.99, 6.57, 40.99], [-0.09, 5.28, 40.99], [-1.85, 5.3, 40.98], [2.75, 6.54, 40.98], [6.33, 3.87, 40.12], [3.35, 7.98, 40.13], [-2.5, 7.08, 40.01], [3.4, 4.76, 40.01], [-0.99, 4.76, 39.55], [1.89, 7.08, 39.55], [4.82, 3.82, 39.43], [4.87, 8.03, 39.43], [5.37, 6.57, 38.56], [4.32, 5.28, 38.56], [2.52, 5.34, 38.56], [-1.63, 6.51, 38.56], [4.87, 8.03, 37.7], [4.82, 3.82, 37.69], [1.89, 7.08, 37.58], [-0.99, 4.76, 37.58], [3.4, 4.76, 37.11], [6.28, 7.08, 37.12], [3.35, 7.96, 37.0], [6.33, 3.88, 37.0], [0.98, 6.57, 36.13], [-0.08, 5.28, 36.13], [-1.87, 5.34, 36.13], [2.77, 6.51, 36.13], [6.33, 3.88, 35.26], [3.35, 7.96, 35.26], [-2.5, 7.08, 35.14], [3.4, 4.76, 35.14], [-0.99, 4.76, 34.68], [1.89, 7.08, 34.68], [4.82, 3.82, 34.56], [4.87, 8.03, 34.56], [5.37, 6.57, 33.7], [4.32, 5.28, 33.69], [2.52, 5.34, 33.69], [-1.63, 6.51, 33.69], [4.87, 8.03, 32.83], [4.82, 3.82, 32.83], [1.89, 7.08, 32.71], [-0.99, 4.76, 32.71], [3.4, 4.76, 32.27], [-2.5, 7.1, 32.25], [3.35, 7.97, 32.14], [6.34, 3.87, 32.15], [0.99, 6.57, 31.25], [-0.09, 5.28, 31.25], [-1.85, 5.31, 31.28], [2.75, 6.53, 31.28], [6.38, 3.86, 30.42], [3.31, 7.98, 30.4], [-2.51, 7.13, 30.35], [3.39, 4.72, 30.4], [-1.07, 4.84, 29.76], [1.96, 6.98, 29.76], [4.83, 3.77, 29.86], [4.85, 8.07, 29.79], [5.29, 6.6, 29.0], [4.36, 5.23, 29.02], [2.55, 5.4, 28.97], [-1.68, 6.43, 28.97], [4.7, 8.12, 28.05], [4.89, 3.76, 28.18], [3.56, 4.69, 27.6], [6.12, 7.04, 27.58]], "relaxed_positions_A": [[4.8, 3.09, 6.77], [0.32, 7.02, 6.54], [0.9, 1.31, 6.55], [5.42, 1.06, 6.65], [7.55, 1.3, 6.85], [1.69, 5.52, 6.82], [5.0, 7.52, 6.84], [6.85, 3.38, 6.8], [3.66, 4.84, 6.72], [-1.68, 7.5, 6.99], [0.86, 4.15, 8.13], [3.6, 2.32, 8.29], [4.21, 0.16, 8.17], [6.55, 5.87, 8.42], [1.47, 2.08, 8.47], [4.42, 6.23, 8.41], [2.29, 6.6, 8.56], [-1.25, 4.02, 8.72], [-0.66, 1.9, 8.85], [2.13, 0.01, 8.82], [1.68, 5.04, 10.05], [5.02, 7.53, 10.11], [5.0, 0.76, 10.11], [3.89, 4.95, 10.13], [4.2, 2.84, 10.32], [-1.66, 6.98, 10.28], [6.28, 3.26, 10.38], [1.97, 2.92, 10.44], [-0.42, 5.16, 10.43], [7.11, 1.17, 10.54], [-0.69, 8.17, 11.74], [1.97, 6.18, 11.81], [4.2, 6.35, 11.83], [-0.43, 2.22, 12.0], [-1.47, 4.14, 12.07], [4.4, 0.0, 12.07], [6.29, 6.06, 12.13], [1.66, 1.93, 12.31], [3.89, 2.11, 12.33], [6.55, 0.11, 12.39], [-1.27, 7.11, 13.62], [6.29, 3.13, 13.7], [3.89, 5.39, 13.7], [-0.43, 5.05, 13.76], [1.66, 5.46, 13.86], [7.52, 1.31, 13.86], [1.97, 3.35, 13.96], [0.85, 7.53, 14.02], [0.85, 0.76, 14.02], [4.2, 3.25, 14.1], [3.78, 8.29, 15.33], [-2.24, 6.44, 15.4], [7.13, 4.28, 15.41], [3.62, 1.74, 15.59], [4.4, 6.22, 15.65], [1.47, 2.07, 15.65], [-0.69, 2.41, 15.72], [1.66, 8.15, 15.9], [2.24, 5.99, 15.91], [5.01, 4.15, 15.98], [7.52, 0.9, 17.21], [2.08, 3.39, 17.29], [-0.85, 4.9, 17.29], [0.96, 0.79, 17.35], [-1.66, 6.97, 17.45], [4.2, 2.83, 17.45], [0.43, 7.38, 17.55], [4.9, 7.04, 17.61], [5.43, 1.02, 17.61], [1.27, 5.32, 17.69], [5.17, 4.03, 18.92], [7.83, 2.04, 18.98], [1.27, 2.21, 19.0], [2.5, 6.37, 19.18], [4.4, 0.0, 19.24], [-1.47, 4.14, 19.24], [3.36, 1.92, 19.31], [4.59, 6.08, 19.48], [-1.97, 6.25, 19.5], [0.69, 4.26, 19.57], [4.59, 2.97, 20.8], [0.43, 7.27, 20.87], [0.96, 1.24, 20.88], [5.43, 0.9, 20.94], [7.52, 1.31, 21.04], [1.66, 5.46, 21.04], [4.9, 7.49, 21.14], [6.71, 3.39, 21.2], [3.78, 4.9, 21.2], [-1.66, 7.39, 21.28], [0.75, 4.16, 22.44], [3.58, 2.24, 22.55], [4.21, 0.14, 22.61], [6.61, 5.91, 22.82], [1.42, 2.07, 22.85], [4.45, 6.21, 22.78], [2.29, 6.6, 22.77], [-1.33, 3.98, 23.15], [8.07, 1.84, 23.11], [2.1, 0.01, 23.3], [1.59, 5.14, 24.18], [4.94, 7.44, 24.46], [5.06, 0.75, 24.51], [3.89, 4.82, 24.27], [4.16, 2.78, 24.57], [-1.56, 6.97, 24.77], [6.33, 3.13, 24.9], [1.85, 3.06, 24.69], [-0.49, 5.04, 24.89], [7.17, 1.07, 24.89], [-0.39, 7.69, 26.77], [1.92, 6.44, 25.73], [3.96, 6.17, 25.97], [0.15, 1.23, 26.19], [6.7, 4.09, 26.87], [4.48, 0.01, 26.56], [6.11, 6.18, 26.43], [0.71, 3.26, 26.44], [3.68, 2.01, 26.45], [3.64, 8.13, 27.1], [3.31, 2.98, 44.74], [0.45, 0.51, 44.75], [-1.23, 7.88, 44.23], [2.06, 3.9, 44.23], [2.39, 2.38, 43.43], [1.37, 1.11, 43.43], [-0.47, 1.32, 43.39], [4.23, 2.18, 43.39], [1.9, 3.88, 42.56], [-1.06, 7.9, 42.56], [-1.02, 2.83, 42.59], [4.79, 0.67, 42.59], [0.44, 0.58, 42.0], [3.33, 2.91, 42.0], [0.34, 3.82, 41.97], [0.5, 7.97, 41.97], [6.82, 2.4, 41.08], [5.74, 1.11, 41.08], [3.98, 1.13, 41.07], [-0.21, 2.37, 41.07], [0.44, 7.98, 40.22], [0.39, 3.81, 40.22], [3.33, 2.91, 40.1], [0.44, 0.59, 40.1], [4.84, 0.59, 39.64], [7.72, 2.91, 39.64], [-1.07, 7.94, 39.52], [1.91, 3.86, 39.52], [2.41, 2.4, 38.66], [1.36, 1.11, 38.65], [-0.44, 1.17, 38.65], [4.21, 2.34, 38.65], [1.91, 3.86, 37.79], [-1.07, 7.93, 37.78], [-1.07, 2.91, 37.67], [4.84, 0.59, 37.67], [0.44, 0.59, 37.21], [3.32, 2.91, 37.21], [0.39, 3.79, 37.09], [0.44, 8.0, 37.09], [6.81, 2.4, 36.22], [5.75, 1.11, 36.22], [3.96, 1.17, 36.22], [-0.19, 2.34, 36.22], [0.44, 8.0, 35.35], [0.39, 3.79, 35.35], [3.33, 2.91, 35.23], [0.44, 0.59, 35.23], [4.84, 0.59, 34.77], [7.72, 2.91, 34.77], [-1.07, 7.94, 34.66], [1.91, 3.86, 34.66], [2.41, 2.4, 33.79], [1.36, 1.11, 33.78], [-0.44, 1.17, 33.79], [4.21, 2.34, 33.79], [1.91, 3.86, 32.92], [-1.07, 7.93, 32.92], [-1.07, 2.91, 32.8], [4.84, 0.59, 32.8], [0.43, 0.59, 32.33], [3.34, 2.93, 32.34], [0.4, 3.8, 32.2], [0.44, 7.98, 32.2], [6.81, 2.41, 31.35], [5.75, 1.08, 31.35], [3.97, 1.12, 31.35], [-0.2, 2.35, 31.35], [0.46, 7.97, 30.42], [0.35, 3.81, 30.43], [3.32, 2.9, 30.43], [0.44, 0.6, 30.34], [4.8, 0.64, 29.85], [-1.03, 2.84, 29.84], [-1.05, 7.92, 29.7], [1.9, 3.84, 29.78], [2.44, 2.38, 28.95], [1.32, 1.08, 28.85], [8.29, 1.28, 29.0], [4.27, 2.22, 29.1], [2.08, 3.88, 28.08], [-1.21, 7.87, 27.91], [0.26, 0.6, 27.48], [3.5, 2.81, 27.59], [-2.55, 7.13, 44.74], [3.38, 4.65, 44.75], [4.63, 3.74, 44.23], [4.99, 8.05, 44.23], [5.32, 6.52, 43.43], [4.3, 5.25, 43.43], [2.46, 5.46, 43.39], [-1.63, 6.32, 43.39], [4.83, 8.02, 42.56], [4.8, 3.76, 42.56], [1.91, 6.97, 42.59], [-1.07, 4.81, 42.59], [3.37, 4.72, 42.0], [-2.53, 7.05, 42.0], [3.27, 7.96, 41.97], [6.36, 3.83, 41.97], [0.96, 6.54, 41.08], [-0.12, 5.25, 41.08], [-1.88, 5.27, 41.07], [2.72, 6.52, 41.07], [6.3, 3.84, 40.22], [3.32, 7.95, 40.22], [-2.53, 7.06, 40.1], [3.37, 4.74, 40.1], [-1.02, 4.74, 39.64], [1.86, 7.06, 39.64], [4.79, 3.79, 39.52], [4.84, 8.0, 39.52], [5.34, 6.54, 38.66], [4.29, 5.25, 38.65], [2.49, 5.31, 38.65], [-1.65, 6.48, 38.65], [4.84, 8.0, 37.79], [4.79, 3.79, 37.78], [1.86, 7.06, 37.67], [-1.02, 4.74, 37.67], [3.37, 4.74, 37.21], [6.25, 7.06, 37.21], [3.32, 7.94, 37.09], [6.3, 3.86, 37.09], [0.95, 6.54, 36.22], [-0.11, 5.25, 36.22], [-1.9, 5.31, 36.22], [2.74, 6.48, 36.22], [6.3, 3.86, 35.35], [3.32, 7.93, 35.35], [-2.53, 7.06, 35.23], [3.37, 4.74, 35.23], [-1.02, 4.74, 34.77], [1.86, 7.06, 34.77], [4.79, 3.79, 34.66], [4.84, 8.0, 34.66], [5.34, 6.54, 33.79], [4.29, 5.25, 33.78], [2.49, 5.31, 33.79], [-1.65, 6.48, 33.79], [4.84, 8.0, 32.92], [4.79, 3.79, 32.92], [1.86, 7.06, 32.8], [-1.02, 4.74, 32.8], [3.35, 4.73, 32.35], [-2.52, 7.07, 32.33], [3.32, 7.94, 32.22], [6.31, 3.85, 32.22], [0.95, 6.55, 31.33], [-0.11, 5.23, 31.33], [-1.88, 5.31, 31.36], [2.72, 6.49, 31.36], [6.35, 3.83, 30.47], [3.27, 7.96, 30.46], [-2.53, 7.11, 30.4], [3.34, 4.71, 30.44], [-1.09, 4.81, 29.84], [1.92, 6.96, 29.83], [4.79, 3.77, 29.89], [4.81, 8.04, 29.82], [5.28, 6.59, 29.04], [4.31, 5.22, 29.04], [2.48, 5.39, 29.02], [-1.69, 6.41, 29.02], [4.71, 8.1, 28.07], [4.83, 3.73, 28.2], [3.5, 4.65, 27.63], [6.12, 7.01, 27.61]], "largest_force_eV_per_A": 0.075}, "notes_on_the_results": {"warnings": ["B's bare levels, and so the dipole, are those of its partly filled plane, and may be far from a real surface's. So may the line-up, where the crystals hardly bond.", "In r²SCAN's narrower gaps the two crystals' bands overlap, so charge that passes between them may make the offsets too small.", "The joined cell has rearranged, moving an atom of In in In₂O₃ by 1.6 Å, and another search could end elsewhere."]}, "run_times": ["structure search with the learned potential PET-MAD and D3 (288 atoms): 1,184 s on 16 vCPUs (AMD EPYC).", "r²SCAN+rVV10 potentials and edges of a bulk crystal in our DFT code, 2 runs (12 to 40 atoms): 4 to 42 s each on 16 vCPUs (AMD EPYC, Intel Xeon).", "HSE06 band edges of a bulk crystal in our DFT code (40 atoms): 15 s on 60 vCPUs (AMD EPYC).", "HSE06 band edges of a bulk crystal in our DFT code (12 atoms): 7 s on 16 vCPUs (Intel Xeon).", "r²SCAN+rVV10 relaxation of a slab in our DFT code, 5 runs (120 to 288 atoms): 94 to 774 s each on 16 vCPUs (AMD EPYC).", "r²SCAN+rVV10 single point of a slab in our DFT code, 2 runs (288 atoms): 188 to 241 s each on 60 vCPUs (AMD EPYC).", "r²SCAN+rVV10 single point of a slab in our DFT code, 3 runs (120 to 168 atoms): 108 to 133 s each on 16 vCPUs (AMD EPYC, Intel Xeon)."]}